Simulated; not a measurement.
{"series": "Adsorption of OHx on bare monoclinic ZrO₂(001)", "what_changes": "the number of H", "about": "These values are gathered from the members' own records, and the series may have further members that aren't given here. A pair of members is compared in the methods that have both. The methods disagree on it if two put it in opposite orders, each by more than any stated margin, and it's otherwise too close to tell if one is within that margin. Signs are counted likewise. A percentage is null where the mean size is within the margin. Agreement between methods doesn't show that they're right.", "quantities": [{"quantity": "adsorption energy, in eV", "methods_and_checks": ["Plane-wave PAW DFT, with one adsorbate in a periodic slab's cell. A learned potential proposed the poses, r²SCAN+rVV10 relaxed the best, and the other functionals took its lowest structure, which they relaxed again on metals and left as it was elsewhere, so another form may be lower in them. Each value is for the lowest structure found in which the adsorbate stays whole, counted from the clean slab and the free adsorbate, and is negative for binding. A member that reacted in every start, or in effect in its lowest structure, is missing. Reactions weren't searched for and no barrier was calculated, so a member with no remark on a lower product may be only metastable too. Members can also differ in their cell, as each one's coverage shows, and unlike surfaces in their slab's thickness and in how fully they're ended."], "members": [{"member": "O", "note": "0.9 per nm²; O bonded to the surface's Zr at 2.10 Å; counted from a metastable form of the clean slab; its class is unchecked against measurements", "r²SCAN+rVV10": -3.0, "rev-vdW-DF2": -3.25, "RPBE-D3": -2.74, "HSE06-D3": -2.85, "ωB97M-V": -2.91}, {"member": "OH", "note": "0.9 per nm²; O bonded to the surface's Zr at 2.18 Å, with 1 Zr–O bond of the slab opened; counted from a metastable form of the clean slab; its class is unchecked against measurements", "r²SCAN+rVV10": -2.53, "rev-vdW-DF2": -2.49, "RPBE-D3": -2.09, "HSE06-D3": -2.37, "ωB97M-V": -2.4}, {"member": "H2O", "note": "0.9 per nm²; O bonded to the surface's Zr at 2.35 Å, hydrogen-bonded; counted from a metastable form of the clean slab; the search also met a lower product of a reaction, at -2.47 eV in r²SCAN+rVV10", "r²SCAN+rVV10": -1.54, "rev-vdW-DF2": -1.34, "RPBE-D3": -1.06, "HSE06-D3": -1.43, "ωB97M-V": -1.53}], "agreement": {"margin": 0.05, "all methods": {"on_each_member's_sign": {"agree": 3, "disagree": 0}, "on_each_pair's_order": {"agree": 3, "disagree": 0}}, "rev-vdW-DF2 against r²SCAN+rVV10": {"on_each_member's_sign": {"agree": 3, "disagree": 0}, "on_each_pair's_order": {"agree": 3, "disagree": 0}, "mean_difference": -0.00333, "mean_absolute_difference_as_percent_of_the_mean_size": 6.9, "mean_absolute_difference_in_changes_between_members_as_percent_of_their_mean_size": 30.8}, "RPBE-D3 against r²SCAN+rVV10": {"on_each_member's_sign": {"agree": 3, "disagree": 0}, "on_each_pair's_order": {"agree": 3, "disagree": 0}, "mean_difference": 0.393, "mean_absolute_difference_as_percent_of_the_mean_size": 16.7, "mean_absolute_difference_in_changes_between_members_as_percent_of_their_mean_size": 15.1}, "HSE06-D3 against r²SCAN+rVV10": {"on_each_member's_sign": {"agree": 3, "disagree": 0}, "on_each_pair's_order": {"agree": 3, "disagree": 0}, "mean_difference": 0.14, "mean_absolute_difference_as_percent_of_the_mean_size": 5.9, "mean_absolute_difference_in_changes_between_members_as_percent_of_their_mean_size": 3.4}, "ωB97M-V against r²SCAN+rVV10": {"on_each_member's_sign": {"agree": 3, "disagree": 0}, "on_each_pair's_order": {"agree": 3, "disagree": 0}, "mean_difference": 0.0767, "mean_absolute_difference_as_percent_of_the_mean_size": 3.3, "mean_absolute_difference_in_changes_between_members_as_percent_of_their_mean_size": 8.2}}}]}